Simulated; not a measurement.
{"formula": "Ba2MnS3F2", "space_group": "Pnma", "property": "orbital make-up of the electronic states", "method": {"name": "r²SCAN, with Löwdin's projections of the states", "program": "our DFT code", "known_error": "In our tests on 61 crystals, our DFT code and VASP agreed within 0.05 eV on a centre and 1 point on a share nine times in ten, but another choice of orbitals often changes a share by 10 to 60% of itself, and typically moves a centre by 0.1 eV, or by 0.3 for an early metal's d and 0.7 for a metal's p."}, "notes": ["Our DFT code projects the states on free atoms' orbitals, made orthogonal by Löwdin's method, and our own script averages over energy, so counts and shares are approximate.", "A shell's centre is the mean energy of the middle 80% of its filled states, over all its element's atoms, and its marks are the means around their 10% and 90% points. Its count includes its share of the bonds, so a formally empty shell has one too.", "What a shell has below the lowest energy that is counted, as in the 2s bands of N, O and F, is left out, so its count can be short.", "Energies are from the valence-band top, and states are counted down to −12 eV, or −17 for Ba 5p. A shell may have gaps between its marks, so its centre is a mean and needn't be a level. Weight in a distant band can pull a mark far out, and the centre too.", "The shares of the highest filled and the lowest empty state are means over any states that are degenerate with them. Those within 0.3 eV can differ, since a flatter band nearby can outweigh that state.", "The rest of the states lies in shells that aren't named, such as most elements' outer s, or in no orbital, as between the atoms. Most metals' empty p shells aren't projected on, so their neighbours' counts and shares take in part of that weight.", "The empty d shell of Ba is projected on for the shares, and not for the counts.", "The d shell of Ba is wide enough to take in part of the neighbours' states, so its weight in the filled states can be too high.", "These states are calculated without spin–orbit coupling, which would split Ba 5p.", "The remaining notes are on the crystal's structure and ground state.", "r²SCAN can choose the wrong magnetic order, or give one to a crystal that really has none."], "caution": "The crystal's structure or ground state is in some doubt; see the notes after the results.", "values": {"filled_shells": {"Ba 5p": {"electrons_per_atom": 6.0, "centre_eV": -11.92, "lower_mark_eV": -12.6, "upper_mark_eV": -10.9}, "Mn 3d": {"electrons_per_atom": 5.4, "centre_eV": -3.19, "lower_mark_eV": -4.4, "upper_mark_eV": -1.0}, "S 3p": {"electrons_per_atom": 4.9, "centre_eV": -2.32, "lower_mark_eV": -4.1, "upper_mark_eV": -0.8}, "F 2p": {"electrons_per_atom": 5.8, "centre_eV": -4.47, "lower_mark_eV": -4.8, "upper_mark_eV": -4.1}}, "shares_within_0.3_eV_of_the_valence_band_top_percent": {"S 3p": 67, "Mn 3d": 25, "Ba 5d": 3, "the rest": 4}, "shares_within_0.3_eV_of_the_conduction_band_bottom_percent": {"S 3p": 59, "Mn 3d": 32, "Ba 5d": 3, "F 2p": 1, "the rest": 5}, "shares_of_the_highest_filled_state_percent": {"S 3p": 71, "Mn 3d": 22, "Ba 5d": 3, "the rest": 3}, "shares_of_the_lowest_empty_state_percent": {"S 3p": 55, "Mn 3d": 33, "Ba 5d": 5, "F 2p": 2, "the rest": 5}, "other_spins_edge_below_the_valence_band_top_eV": 0.94, "other_spins_edge_above_the_conduction_band_bottom_eV": 1.03, "top_and_bottom_have_opposite_spins": false}, "structure": {"cell": {"a": 6.251, "b": 18.569, "c": 6.265}, "sites": [["Ba", "8d", 0.2478, 0.0798, 0.001], ["Mn", "4c", 0.3565, 0.25, 0.372], ["S", "4c", 0.2077, 0.25, 0.0462], ["S", "8d", 0.25, 0.149, 0.5016], ["F", "8d", 0.0009, 0.0011, 0.748]], "relaxed_in": "r²SCAN", "starting_structure": "a guess, made by putting other elements into another crystal's structure, and relaxing or resizing it with learned potentials"}, "ground_state": {"method": "r²SCAN", "program": "our DFT code", "energy_above_hull_meV_per_atom": 76, "magnetic_order": "ferromagnetic", "kind_of_order_is_decided_in_this_method": false}, "notes_on_the_results": {"notes": ["The highest energy at which Ba 5p holds most of the states is −11.37 eV, with no empty range between that and the next filled states.", "The remaining notes are on the crystal's structure and ground state.", "The magnetic order is undecided, since the lowest states are too close to rank with confidence.", "Without a U, the gap in r²SCAN of a compound with moments on an open d shell can be several times too narrow."]}, "run_times": {"this_property": ["Our DFT code, r²SCAN single point with density of states, 2 runs (32 atoms, 75 k-points, 243-point k-mesh for the density of states, spin-polarised): 2.4 to 2.6 min each on 16 vCPUs (AMD EPYC).", "Of these, the runs added for the analysis of the shells (methods run: r²SCAN) used 38 vCPU-minutes.", "Of these, the runs added for the analysis of the band edges (methods run: r²SCAN) used 41 vCPU-minutes.", "A calculation may also rest on runs that weren't added for it."]}}